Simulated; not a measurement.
{"reaction": "VOCl3 + (CH3)2NNH2 → VO(CH3N(CH3)NH)Cl2 + HCl", "what": "Protolysis in the gas: the CH3N(CH3)NH of (CH3)2NNH2 takes the place of Cl on V, and that leaves with its H.", "about": "One reaction of two uncharged molecules in the gas. The first is a precursor for atomic layer or chemical vapour deposition, a fragment of one or the product of its earlier exchanges, and the other a co-reactant, etchant, by-product or radical that it may meet. Such reactions run where doses overlap, and are only analogues of those on a surface. The reaction was listed by rule, so the same pair may react faster in another way, and its molecules may never have been made. Each is taken as a monomer, though some, such as BH3 and many of Al's, dimerise. Formulas show which atoms are joined, and no multiple bonds.", "method": {"program": "PySCF 2.15.1, in Gaussian basis sets with density fitting. Elements beyond Kr have scalar-relativistic core potentials, and lighter ones no relativity.", "search": "The learned potential OrbMol-v2 searched each molecule's shapes, conformers and spins. It sought the path from random guesses with the bonds half made, and by drawing the free molecules together, and followed each saddle down on both sides. Isomers of one complex are taken to interconvert freely.", "structures": "The lowest few forms of each molecule and the lowest path's saddles were relaxed in ωB97X-D3(BJ), in def2-TZVP with def2-SVP on C and H. So were that path's intermediates, and the reactants' complex and the deepest one where the potential binds them by over 34 kJ/mol, in one whole spin. That functional also gave the harmonic vibrations (by finite differences), the dipoles, the Mayer bond orders and the Hirshfeld charges, whose free atoms are spherical, spin-restricted Hartree–Fock ones.", "energies": "Single points on those structures in def2-TZVPD, with no counterpoise correction. ωB97M-V is the main method, and each molecule has the spin that is lowest in it. Open shells are unrestricted, and so is a singlet saddle, pair's complex or molecule with a partly filled d shell, where ωB97X-D3(BJ) finds that lower. Those states were tested for stability only in that functional, from which the others start. The d⁰ molecules of Cr, Ru and Os were tested too, unless a doubt says otherwise, but are taken as open shells only where all four functionals prefer that by 8 kJ/mol or more, since exact exchange favours it. Other singlet molecules are restricted and untested. r²SCAN has no exact exchange, and usually puts barriers too low. Spin–orbit coupling is left out, but for the levels of free O, OH and halogen atoms, which are from separate first-order PBE0 runs in our DFT code.", "CCSD(T)": "On restricted Hartree–Fock orbitals with a frozen core, in def2-TZVPP, plus MP2's change on going to def2-QZVPP. It isn't extrapolated to a complete basis. Transition metals' outer s and p shells, and the d shells of Ga to Br and In to I, are correlated in these valence bases with no counterpoise correction, which overbinds their saddles and complexes (by up to 26 kJ/mol, or 39%, in a few tests in MP2).", "thermal_terms": "Ideal gases at 1 bar, of rigid rotors with unscaled harmonic vibrations, each in one conformer. The entropy of modes under about 100 cm⁻¹ is damped by Grimme's formula. All the methods share these terms.", "rates": "Transition-state theory from the free reactants over each saddle, with Eckart's tunnelling. That is in series with their meeting, as hard spheres 5 Å across, and with the products' parting, by detailed balance with such a meeting (or for a single product, with its falling apart at kT/h). They're forward rates, in the limit of high pressure, with any complex in a steady state. An error of 10 kJ/mol changes one eightfold at 300 °C. The shared entropies' error can be tenfold too, and isn't in the spread."}, "known_errors": ["Against measurements on small molecules, ωB97M-V missed three of our five marks. Its reaction enthalpies are off by 7 kJ/mol on average (8%) in 27 cases with no transition metal, which passed, and by 20 (24%) in 14 with one, which missed. Its 16 rates of abstraction are off threefold on average, which passed. Its 12 other rates are off twentyfold, and their changes between like cases by 106%, which missed. The worst are its only two of transition metals: Ti(NMe2)4 with NH3 is ten million times too slow, for no known reason, and Fe(CO)4 with H2, which changes spin, 20,000 times too fast. Its 20 activation energies are off by 7 kJ/mol (42%), which missed. In that order CCSD(T), which lacks that Ti case, is off by 6%, 16%, elevenfold, eightfold and 21%. Four more cases have no calculated rate. Nearly all the rates are of silanes and germanes, and none is of Mo, W, Ru, Rh or Ir, nor of an exchange between centres, a silylation, an addition to an oxo or a transfer of O.", "In 47 random cases with a rate, most of them small, a separate search from other random starts gave one over ten times higher in 1 (2%), by 300,000 times, and over ten times lower in 2.", "DFT refines only the potential's lowest saddle for a stage, unless that fails. "], "molecules": {"VOCl3": {"spin": "singlet", "reacting_bonds": ["V–Cl 2.12 Å, order 1.12"], "charges_e": ["V +0.45"], "dipole_D": 0.34, "symmetry_number": 3}, "(CH3)2NNH2": {"spin": "singlet", "reacting_bonds": ["H–N 1.01 Å, order 0.99"], "dipole_D": 1.7, "symmetry_number": 1}, "VO(CH3N(CH3)NH)Cl2": {"spin": "singlet", "reacting_bonds": ["V–N 1.91 Å, order 0.95; summed over that group's 2 donor atoms, 1.49"], "charges_e": ["V +0.41"], "dipole_D": 6.93, "symmetry_number": 1}, "HCl": {"spin": "singlet", "reacting_bonds": ["H–Cl 1.28 Å, order 0.99"], "dipole_D": 1.26, "symmetry_number": 1}}, "reaction_enthalpy_at_298_K_kJ_mol": {"ωB97M-V": -41.3, "PW6B95-D3(BJ)": -34.6, "PBE0-D3(BJ)": -33.7, "r²SCAN-D4": -30.3, "CCSD(T)": -51.4, "range": "21.1 kJ/mol, 55% of their mean size", "signs": "agree"}, "of_which_zero_point_kJ_mol": -9.4, "reaction_entropy_at_298_K_J_mol_K": -33.1, "ωB97M-V_reaction_free_energy_at_1_bar_kJ_mol": {"100 °C": -28.7, "200 °C": -25.2, "300 °C": -21.8, "400 °C": -18.6}, "paths": [{"whole_spin": "singlet", "tries": 128, "path": "The lowest found. A lower one may exist.", "stages": [{"saddle_between": "the reactants' complex and the products' complex, by descents in DFT", "imaginary_mode_cm-1": "190i", "enthalpy_over_the_free_reactants_at_298_K_kJ_mol": {"ωB97M-V": -13.2, "PW6B95-D3(BJ)": -11.9, "PBE0-D3(BJ)": -20.0, "r²SCAN-D4": -20.7, "CCSD(T)": -20.7, "range": "8.8 kJ/mol, 51% of their mean size", "signs": "agree"}, "of_which_zero_point_kJ_mol": -1.8, "entropy_at_298_K_J_mol_K": -193.3, "parting": ["V–Cl 3.15 Å, order 0.18", "H–N 1.15 Å, order 0.57"], "forming": ["V–N 1.99 Å, order 0.68; summed over that group's 2 donor atoms, 1.17", "H–Cl 1.70 Å, order 0.45"], "charge_on_the_first_reactants_atoms_e": -0.49, "structure_Å": "V 0.00 0.00 0.00; Cl 0.69 0.10 2.04; Cl 2.23 2.22 -0.12; Cl -1.43 1.54 -0.52; O -0.75 -1.34 -0.03; C 0.99 0.95 -2.82; H 1.24 1.84 -2.24; H 0.05 1.10 -3.36; H 1.80 0.70 -3.52; N 0.78 -0.19 -1.90; C 0.43 -1.42 -2.63; H 1.21 -1.63 -3.39; H 0.34 -2.26 -1.93; H -0.54 -1.27 -3.13; N 1.74 -0.39 -0.89; H 2.22 -1.28 -0.92; H 2.26 0.61 -0.63"}], "lowest_complexes_found": [{"what": "the reactants' complex", "enthalpy_over_the_free_reactants_at_298_K_kJ_mol": {"ωB97M-V": -65.4, "PW6B95-D3(BJ)": -65.2, "PBE0-D3(BJ)": -64.3, "r²SCAN-D4": -67.8, "range": "3.5 kJ/mol, 5% of their mean size", "signs": "agree"}, "entropy_at_298_K_J_mol_K": -184.8, "parting": ["V–Cl 2.21 Å, order 0.97", "H–N 1.02 Å, order 0.97"], "forming": ["V–N 2.27 Å, order 0.47; summed over that group's 2 donor atoms, 0.51", "H–Cl 2.39 Å, order 0.05"], "charge_on_the_first_reactants_atoms_e": -0.26}]}], "rates": {"°C": [100, 200, 300, 400], "log10_rate_constant_cm3_per_molecule_and_s": {"ωB97M-V": [-14.7, -14.9, -15.1, -15.1], "PW6B95-D3(BJ)": [-14.9, -15.1, -15.2, -15.2], "PBE0-D3(BJ)": [-13.8, -14.2, -14.4, -14.6], "r²SCAN-D4": [-13.7, -14.1, -14.4, -14.5], "CCSD(T)": [-13.7, -14.1, -14.4, -14.5], "range": [1.2, 1.0, 0.8, 0.7]}, "ωB97M-V_log10_chance_per_collision": [-5.2, -5.5, -5.7, -5.8], "ωB97M-V_limited_at_300_°C_by": "a saddle", "ωB97M-V_tunnelling_factor_at_the_highest_saddle": [1.0, 1.0, 1.0, 1.0]}, "doubts": ["Some of these results are doubtful; see the notes after them."], "notes_on_the_results": {"doubts": ["Its highest saddle lies below the free reactants in electronic energy, where transition-state theory overstates the rate. No barrier was sought on the way into the complex before it."]}, "run_times": ["search over shapes, conformers and spins, with the learned potential OrbMol-v2, 4 runs (2 to 15 atoms): 10 to 69 s each on 4 vCPUs (AMD EPYC, Intel Xeon).", "ωB97X-D3(BJ) relaxations and vibrations, and single points in four functionals, in PySCF, 2 runs (5 to 15 atoms): 162 to 1,799 s each on 8 vCPUs (AMD EPYC, Intel Xeon).", "ωB97X-D3(BJ) relaxations and vibrations, and single points in four functionals, in PySCF, 2 runs (2 to 12 atoms): 8 to 291 s each on 4 vCPUs (AMD EPYC).", "search for a reaction's path, with the learned potential OrbMol-v2, 2 runs (17 atoms): 305 to 539 s each on 16 vCPUs (AMD EPYC, Intel Xeon).", "ωB97X-D3(BJ) saddle search and vibrations, and single points in four functionals, in PySCF (17 atoms): 1,992 s on 16 vCPUs (AMD EPYC).", "ωB97X-D3(BJ) relaxation of a complex, its vibrations, and single points in four functionals, in PySCF (17 atoms): 1,158 s on 16 vCPUs (AMD EPYC).", "CCSD(T) in a triple-zeta basis, and MP2 in that and a quadruple-zeta one, in PySCF, 2 runs (15 to 17 atoms): 5,323 to 7,209 s each on 32 vCPUs (AMD EPYC).", "CCSD(T) in a triple-zeta basis, and MP2 in that and a quadruple-zeta one, in PySCF, 2 runs (5 to 12 atoms): 357 to 396 s each on 8 vCPUs (AMD EPYC).", "CCSD(T) in a triple-zeta basis, and MP2 in that and a quadruple-zeta one, in PySCF (2 atoms): 4 s on 4 vCPUs (AMD EPYC)."]}